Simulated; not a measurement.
{"property": "nucleation of a metal on a surface: a small cluster, flat against heaped", "metal": "Sb", "atoms": 3, "substrate": "monolayer MoTe₂", "series": ["Sb clusters on monolayer MoTe₂, by the number of atoms", "Clusters of 3 atoms on monolayer MoTe₂, by the metal", "Clusters of 3 Sb atoms, by the substrate"], "slab": "It's one free-standing layer. Its cell has 48 atoms.", "method": "Plane-wave PAW DFT, with a dipole correction, a 2×2 k-mesh and 0.03 eV of Gaussian smearing, from which the energies are extrapolated to none. r²SCAN+rVV10 (cutoff 450 eV) chose the structures. PBEsol (420 eV) and rev-vdW-DF2 (420 eV) relaxed those again wherever they give a value, with no wider search. Each of these has its own lattice constant. In the DFT code each final energy had a search for lower electronic states with collinear spins, which doesn't try every magnetic order. There is no spin–orbit, zero-point or thermal term, and no vibrations were calculated. The free atom is in each method's lowest state, which needn't be the real atom's.", "search": "The learned potentials PET-MAD-S v1.6.0 and PET-OMat-S v1.0.0 (with D3) and a third one relaxed 370 random, grown and altered starts, and any that split or came within 4.3 Å of its periodic image was dropped. r²SCAN+rVV10 at 450 eV on a 1×1 k-mesh shifted off Γ began to relax 11 of their low structures, and went on with 5, of which 3 had the full settings. A potential also chose some of the relaxations' steps, but every structure here ends on DFT's own forces (at most 0.06 eV/Å, or 0.08 in the other relaxed methods).", "definitions": "A cluster is heaped if an atom sits on top of others, or stands over 1.2 Å above one and clearly further from the slab, so an upright one counts. Any other is called flat, and can be tilted, puckered or even three-dimensional. Either may be a saddle. One under which a bond of the slab has parted counts apart, as reacted. Reactions, alloying and defects weren't searched for. But for their difference, the energies are of the lower of flat and heaped, and a positive binding is a gain.", "known_errors": "This method missed our own marks against measurements. In r²SCAN+rVV10, dimers' binding on metals had a median error of 47% (0.09 eV; always guessing the measured median gives 34%), too strong in 6 of 14, with the right sign in 10 of 11 changes over 0.1 eV. Lone atoms' binding, nearly all on metals, had a median error of 26% (0.53 eV; always guessing the measured median gives 15%), too strong in 21 of 26, with the right sign in 48 of 62 changes over 0.1 eV. Whether the flat cluster of six is the lower gave the observed wetting in 50 of 59 pairs, and wrongly said 'wets' in 9 and 'does not wet' in 0, while guessing that metals alone are wetted gets 50. No nitride, silica or passivated face was among these. A search of twice the effort from another seed, on 25 random pairs of this sort, ended over 0.1 eV lower for 8 of 129 structures and as much higher for 1 (by at most 1.2 eV, or 11% of that one's binding against free atoms). It found 6 forms that the first hadn't, and missed 3. With a denser mesh (and a metal one layer thicker) or a wider sheet, the binding per atom of 12 clusters of four against free atoms moved by at most 0.09 eV (2%). Heaped less flat moved by at most 0.11 eV (10% of its mean size), but for one case whose new search missed the lowest heap, by 2.0 eV.", "energies_eV": {"heaped less flat, for the whole cluster (positive if flat is lower)": {"r²SCAN+rVV10": 0.29}, "binding per atom, against lone adatoms": {"r²SCAN+rVV10": 1.56, "PBEsol": 1.64, "rev-vdW-DF2": 1.57}, "binding of the last atom, against a lone adatom": {"r²SCAN+rVV10": 2.29, "PBEsol": 2.35, "rev-vdW-DF2": 2.15}, "binding per atom, against free atoms": {"r²SCAN+rVV10": 1.97, "PBEsol": 2.25, "rev-vdW-DF2": 2.14}}, "agreement_on_the_sign": {"binding per atom, against lone adatoms": "all 3 methods agree"}, "changes_of_form": ["In PBEsol the heaped cluster became flat.", "In rev-vdW-DF2 the heaped cluster became flat."], "structures_in_r²SCAN+rVV10": {"surface_cell_ang": [[14.16, 0.0], [7.08, 12.26]], "flat": {"shape": "planar", "raised_atoms": 0, "distances_between_neighbours_ang": [2.71, 2.74, 2.82], "each_atom's_nearest_in_the_slab_ang": ["Te 3.79", "Te 3.36", "Te 3.75"], "heights_over_the_clean_slab's_highest_atom_but_H_ang": [3.46, 3.28, 3.31], "largest_move_of_a_slab_atom_but_H_ang": 0.03, "bader_charge_e": 0.03, "atoms'_Hirshfeld_moments_muB": [0.6, -0.2, 0.4], "moment_of_the_cell_muB": 1.0, "highest_filled_and_lowest_empty_level_on_the_mesh_from_the_vacuum_eV": [-4.65, -3.91], "binding_within_the_cluster_lifted_off_and_frozen_eV": 5.17, "binding_of_that_frozen_cluster_to_the_slab_eV": 0.73, "distance_to_its_periodic_image_ang": 11.6, "atoms_from_its_middle_ang": ["Sb 0.98 -1.29 0.11", "Sb 0.62 1.42 -0.07", "Sb -1.60 -0.14 -0.04"], "nearest_slab_atoms_ang": ["Te 1.21 1.52 -3.38", "Te -0.56 -1.57 -3.35", "Te -2.35 1.53 -3.34"]}, "heaped": {"shape": "planar", "raised_atoms": 1, "distances_between_neighbours_ang": [2.7, 2.71, 2.87], "each_atom's_nearest_in_the_slab_ang": ["Te 3.84", "Te 3.84", "Te 6.19"], "heights_over_the_clean_slab's_highest_atom_but_H_ang": [3.38, 3.74, 5.95], "largest_move_of_a_slab_atom_but_H_ang": 0.01, "bader_charge_e": 0.02, "atoms'_Hirshfeld_moments_muB": [-0.3, 0.7, 0.6], "moment_of_the_cell_muB": 1.0, "highest_filled_and_lowest_empty_level_on_the_mesh_from_the_vacuum_eV": [-4.76, -3.94], "binding_within_the_cluster_lifted_off_and_frozen_eV": 5.19, "binding_of_that_frozen_cluster_to_the_slab_eV": 0.43, "distance_to_its_periodic_image_ang": 11.9, "atoms_from_its_middle_ang": ["Sb -1.04 0.54 -0.98", "Sb 1.31 -0.74 -0.62", "Sb -0.27 0.20 1.59"], "nearest_slab_atoms_ang": ["Te 0.21 1.85 -4.36", "Te 1.98 -1.22 -4.36", "Te -1.57 -1.23 -4.36", "Te -3.34 1.85 -4.35"]}}, "lone_adatom": {"binding_against_the_free_atom_eV": {"r²SCAN+rVV10": 0.4, "PBEsol": 0.61, "rev-vdW-DF2": 0.57}, "in_r²SCAN+rVV10": {"each_atom's_nearest_in_the_slab_ang": ["Te 2.70"], "heights_over_the_clean_slab's_highest_atom_but_H_ang": [2.57], "largest_move_of_a_slab_atom_but_H_ang": 0.12, "bader_charge_e": -0.01, "atoms'_Hirshfeld_moments_muB": [0.9], "moment_of_the_cell_muB": 1.0, "highest_filled_and_lowest_empty_level_on_the_mesh_from_the_vacuum_eV": [-4.6, -4.15]}}, "free_atom's_unpaired_electrons": {"r²SCAN+rVV10": 3.0, "PBEsol": 3.0, "rev-vdW-DF2": 3.0, "HSE06+D3(BJ)": 3.0}, "clean_slab_in_r²SCAN+rVV10": {"band_edges_from_the_vacuum_on_a_3x3_mesh_through_Gamma_eV": [-5.07, -3.9]}, "other_runs": "Those of the lone adatom, the clean slab and the other references are in this pair's record of two atoms, and each smaller cluster's in its own.", "run_times": ["relaxations with a learned potential, and not DFT, 4 runs (51 atoms): 1 to 34 s each on one shared H100.", "search for a cluster's structures on the learned potential PET-MAD-S v1.6.0 (51 atoms): 194 s on 8 vCPUs (AMD EPYC).", "search for a cluster's structures on the learned potential PET-OMat-S v1.0.0 (51 atoms): 155 s on 8 vCPUs (AMD EPYC).", "r²SCAN+rVV10 points of a first look at a cluster, in the DFT code, 3 runs (51 atoms): 11 to 16 s each on one H100.", "r²SCAN+rVV10 points of a first look at a cluster (first steps chosen on PET-MAD-S v1.6.0, corrected to them), in the DFT code, 5 runs (51 atoms): 18 to 20 s each on one H100.", "r²SCAN+rVV10 points of a first look at a cluster (first steps chosen on PET-OMat-S v1.0.0, corrected to them), in the DFT code, 3 runs (51 atoms): 16 to 18 s each on one H100.", "r²SCAN+rVV10 points that relax a cluster (first steps chosen on PET-OMat-S v1.0.0, corrected to them), in the DFT code, 2 runs (51 atoms): 13 to 17 s each on one H100.", "r²SCAN+rVV10 points that relax a cluster (first steps chosen on PET-MAD-S v1.6.0, corrected to them), in the DFT code, 3 runs (51 atoms): 18 to 35 s each on one H100.", "r²SCAN+rVV10 points that relax a cluster, with the search for lower states (first steps chosen on PET-MAD-S v1.6.0, corrected to them), in the DFT code, 2 runs (51 atoms): 25 to 39 s each on one H100.", "r²SCAN+rVV10 points that relax a cluster, with the search for lower states (first steps chosen on PET-OMat-S v1.0.0, corrected to them), in the DFT code (51 atoms): 28 s on one H100.", "PBEsol points that relax a cluster, with the search for lower states (first steps chosen on PET-MAD-S v1.6.0, corrected to them), in the DFT code (51 atoms): 29 s on one H100.", "rev-vdW-DF2 points that relax a cluster, with the search for lower states (first steps chosen on PET-MAD-S v1.6.0, corrected to them), in the DFT code (51 atoms): 26 s on one H100.", "r²SCAN+rVV10 single points of a cluster lifted off its slab, with the search for lower states, in the DFT code, 2 runs (3 atoms): 10 s each on one H100.", "PBEsol points that relax a cluster, with the search for lower states (first steps chosen on PET-OMat-S v1.0.0, corrected to them), in the DFT code (51 atoms): 61 s on one H100.", "rev-vdW-DF2 points that relax a cluster, with the search for lower states (first steps chosen on PET-OMat-S v1.0.0, corrected to them), in the DFT code (51 atoms): 72 s on one H100."]}